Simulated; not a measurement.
{"series": "The size of Mo on a site of Ga in crystals with a gap, at the charge +3", "what_changes": "the host", "about": "These values are gathered from the members' own records, and the series may have further members that aren't given here. A pair of members is compared in the methods that have both. The methods disagree on it if two put it in opposite orders, each by more than any stated margin, and it's otherwise too close to tell if one is within that margin. Signs are counted likewise. A percentage is null where the mean size is within the margin. Agreement between methods doesn't show that they're right.", "quantities": [{"quantity": "the relaxation volume with the Fermi level tied to the conduction band's edge, in Å³", "methods_and_checks": ["Plane-wave PAW DFT, from supercells' stresses, with each method on its own lattice. Against measurements, and as a share of their mean size, HSE06 missed the volumes of 12 dopants in Si, Ge, GaAs and diamond by 20% on average, the pressure shifts of 16 levels in Si, Ge, GaAs and InP by 19%, and the traceless dipoles of 6 defects in Si and diamond by 26%, with every clear sign right. Most of those levels' shifts are largely the band's own. No other host was checked, and so no oxide or nitride."], "members": [{"member": "wurtzite GaN", "HSE06": 26.3, "DD-r²SCAN": 25.8, "r²SCAN": 25.7}, {"member": "β-Ga2O3", "HSE06": 30.6, "DD-r²SCAN": 29.3, "r²SCAN": 29.1}], "agreement": {"margin": 0.7, "all methods": {"on_each_member's_sign": {"agree": 2, "disagree": 0}, "on_each_pair's_order": {"agree": 1, "disagree": 0}}, "DD-r²SCAN against HSE06": {"on_each_member's_sign": {"agree": 2, "disagree": 0}, "on_each_pair's_order": {"agree": 1, "disagree": 0}, "mean_difference": -0.9, "mean_absolute_difference_as_percent_of_the_mean_size": 3.2, "mean_absolute_difference_in_changes_between_members_as_percent_of_their_mean_size": 18.6}, "r²SCAN against HSE06": {"on_each_member's_sign": {"agree": 2, "disagree": 0}, "on_each_pair's_order": {"agree": 1, "disagree": 0}, "mean_difference": -1.05, "mean_absolute_difference_as_percent_of_the_mean_size": 3.7, "mean_absolute_difference_in_changes_between_members_as_percent_of_their_mean_size": 20.9}}}]}